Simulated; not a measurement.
{"material": "F-43m InAs(111)A on P-3m1 MgBe₂N₂(0001)", "family": "junctions of semiconductors and insulators", "design": {"substrate": "MgBe2N2", "film": "InAs", "fit": 1}, "method": "One abrupt interface between two stoichiometric slabs in vacuum, at 0 K, with the film strained to the substrate. Indices are on the axes of each space group's standard setting. Each crystal was relaxed beforehand in r²SCAN+rVV10 in VASP. The learned potential PET-MAD ranked its faces and endings, and with D3 chose the arrangement, and but for magnetic metals and some other magnets set the film's thinning and inner displacements and each slab's far face, which DFT holds as they are. r²SCAN+rVV10 in our DFT code (PAW, 480 eV, dipole correction) relaxed up to 6 Å on each side of the interface, and the same atoms of each slab alone, for up to three pairs of endings. The values are those of the pair with the highest work of separation less the cost of its two cuts, which is the potential's less what the bare slabs gain in DFT. Band edges are those of the unstrained bulk crystals in HSE06, plus any spin–orbit shift from r²SCAN in VASP, lined up by the atoms' potentials in each slab's middle, and followed to the interface along any field there.", "check_against_measurements": {"summary": "The valence offsets were compared with published measurements on 103 pairs, whatever face was measured, and the conduction offsets on 40, many of them derived from measured gaps. They were 0.91 and 0.93 eV off (root mean square). Half of the valence offsets were within 0.38 eV, but 19 missed by over 1 eV, and the worst by 3.9 eV. Sorted afterwards, those with a face that is said to be made neutral by a partly filled plane, or with a warning of a field, did no better than predicting no change, and those with a gap of over 6 eV were about 1.2 eV off. The work and the dipole are unchecked. About a fifth of the library was added after this comparison: most of its magnets, ordered alloys and semimetals, every crystal of over 24 atoms, and those with Pr, Nd or a noble gas.", "properties": {"valence offset": {"bar": "missed, with a mean error in a change of 0.92 eV, against a bar of 0.35 and 1.76 for predicting no change", "least_change_taken_as_resolved": "0.95 eV"}, "conduction offset": {"bar": "missed, with a mean error in a change of 0.70 eV, against a bar of 0.35 and 1.42 for predicting no change", "least_change_taken_as_resolved": "0.95 eV"}}}, "known_limit": "Our DFT code often warns that a k-mesh, which is shifted off Γ, lacks the crystal's symmetry. For 107 bulk crystals with that warning, the HSE06 gaps were within 0.1 eV of VASP's. Its effect on the slabs is untested.", "warnings": ["Nothing tests how far the two crystals would react in time, or whether this interface could be grown. Other faces, endings or oxygen contents can give very different values."], "caution": "Some of these results are doubtful; see the notes after them.", "substrate": {"formula": "MgBe2N2", "space_group": "P-3m1", "lattice_lengths_A": [2.937, 2.937, 5.053], "face": "(0001)", "cells_in_the_ending": 1, "outer_planes_before_relaxing": "Be, N at 0.5 Å, Mg at 1.9 Å", "on_the_relaxed_bare_face": "each element's outermost atom lies at a depth of 0.0 Å for Be, 0.3 Å for N and 1.8 Å for Mg", "hse06_gap_eV": 5.43, "r2scan_rvv10_gap_without_spin_orbit_coupling_eV": 4.77, "spin_orbit_coupling_included": false, "bare_ionisation_energy_eV": 5.27, "bare_electron_affinity_eV": -0.16}, "film": {"formula": "InAs", "space_group": "F-43m", "lattice_lengths_A": [6.088, 6.088, 6.088], "face": "(111)A", "cells_in_the_ending": 4, "outer_planes_before_relaxing": "In₃, As₄ at 0.9 Å", "on_the_relaxed_bare_face": "each element's outermost atom lies at a depth of 0.0 Å for In and 0.0 Å for As", "note": "The lattice lengths are the unstrained crystal's, and the bare levels the strained film's.", "hse06_gap_eV": 0.29, "r2scan_rvv10_gap_without_spin_orbit_coupling_eV": 0.12, "spin_orbit_coupling_included": true, "bare_ionisation_energy_eV": 4.55, "bare_electron_affinity_eV": 4.26}, "fit": "4 cells of InAs(111)A on 9 of MgBe₂N₂(0001), with [1-10] along [11-20], in 67.2 Å² and 236 atoms; the film is strained by +2.4% and +2.4% in the plane and −1.4% along its normal", "values": {"valence_offset_eV": 1.44, "conduction_offset_eV": -3.7, "work_of_separation_J_per_m2": 0.51, "shortest_distance_across_A": 2.73, "interface_dipole_eV": 0.73, "alignment": "straddling (type I), with the lower conduction edge in InAs and the higher valence edge in InAs"}, "standard_errors": {}, "definitions": {"valence_offset_eV": "The film's valence edge less the substrate's.", "conduction_offset_eV": "The film's conduction edge less the substrate's.", "work_of_separation_J_per_m2": "The energy to part the interface into two relaxed slabs, with the film still strained.", "shortest_distance_across_A": "The shortest distance between an atom of the substrate and one of the film.", "interface_dipole_eV": "How far joining raises the film's levels against the substrate's, from where a common vacuum level puts them."}, "search": ["the learned potential PET-MAD, with D3's dispersion, relaxed 32 placings of 2 pairs of endings, and has a work of separation of 0.55 J/m² for this one", "MgBe₂N₂ ends, before relaxing and in one cell of its face, in Be, N at 0.5 Å, Mg at 1.9 Å", "InAs(111)A is made neutral by a partly filled outer plane, and ends, before relaxing and in 4 cells of its face, in In₃, As₄ at 0.9 Å"], "other_endings": ["in the same DFT with InAs ending in As, In₄ at 2.6 Å, which ranks 0.23 J/m² behind: valence offset +0.88 eV, conduction offset −4.25 eV, dipole +0.85 eV and work of separation 0.36 J/m², with a bare ionisation energy of 5.23 eV for InAs and As–N nearest across (its joined cell's furthest atom, of As, moved 2.14 Å; less sure, for a rearranged joined cell and a rearranged bare slab)"], "bonding": "shortest distance across 2.73 Å (As–Be, the film's atom first); contacts within 1.17 times their covalent radii and 0.7 Å of both atoms' shortest: none", "structure": {"cell_A": [[8.812, 0.0, 0.0], [-4.406, 7.631, 0.0], [0.0, 0.0, 57.6]], "symbols": "Be N Mg N Be Be N Mg N Be Be N Mg N Be Be N Mg N Be Be N Mg N Be Be N Mg N Be Be N Mg N Be Be N Mg N Be Be N Mg N Be Be N Mg N Be Be N Mg N Be Be N Mg N Be Be N Mg N Be Be N Mg N Be Be N Mg N Be Be N Mg N Be Be N Mg N Be Be N Mg N Be Be N Mg N Be Be N Mg N Be Be N Mg N Be Be N Mg N Be Be N Mg N Be Be N Mg N Be Be N Mg N Be Be N Mg N Be Be N Mg N Be Be N Mg N Be Be N Mg N Be Be N Mg N Be Be N Mg N Be Be N Mg N Be Be N Mg N Be Be N Mg N Be Be N Mg N Be Be N Mg N Be In As As As As In In In In As As As As In In In In As As As As In In In In As As As As In In In In As As As As In In In In As As As As In In In In As As As As In In In", "substrate_atoms": 180, "positions_from_the_learned_potential_A": [[1.47, 0.85, 6.91], [0.0, 1.7, 7.26], [0.01, 0.0, 8.71], [1.47, 0.85, 10.11], [0.0, 1.7, 10.58], [1.47, 0.85, 11.87], [-0.0, 1.7, 12.35], [0.0, 0.0, 13.75], [1.47, 0.85, 15.15], [-0.0, 1.7, 15.63], [1.47, 0.85, 16.93], [-0.0, 1.7, 17.41], [0.0, 0.0, 18.8], [1.47, 0.85, 20.2], [-0.0, 1.7, 20.68], [1.47, 0.85, 21.96], [-0.0, 1.69, 22.41], [0.0, 0.0, 23.81], [1.46, 0.85, 25.2], [0.0, 1.7, 25.6], [0.0, 3.39, 6.91], [-1.47, 4.24, 7.26], [-1.46, 2.55, 8.71], [0.0, 3.39, 10.11], [-1.47, 4.24, 10.58], [-0.0, 3.39, 11.87], [-1.47, 4.24, 12.35], [-1.47, 2.54, 13.75], [-0.0, 3.39, 15.15], [-1.47, 4.24, 15.63], [-0.0, 3.39, 16.93], [-1.47, 4.24, 17.41], [-1.47, 2.54, 18.8], [-0.0, 3.39, 20.2], [-1.47, 4.24, 20.68], [0.0, 3.39, 21.96], [-1.47, 4.24, 22.44], [-1.46, 2.54, 23.81], [0.0, 3.38, 25.2], [-1.44, 4.18, 25.66], [-1.47, 5.94, 6.91], [-2.94, 6.78, 7.26], [-2.93, 5.09, 8.71], [-1.46, 5.94, 10.11], [-2.93, 6.78, 10.58], [-1.47, 5.94, 11.87], [-2.94, 6.78, 12.35], [-2.94, 5.09, 13.75], [-1.47, 5.94, 15.15], [-2.94, 6.78, 15.63], [-1.47, 5.94, 16.93], [-2.94, 6.78, 17.41], [-2.94, 5.09, 18.8], [-1.47, 5.94, 20.2], [-2.94, 6.78, 20.68], [-1.48, 5.93, 21.98], [-2.94, 6.78, 22.44], [5.86, 5.08, 23.88], [-1.47, 5.93, 25.36], [-2.97, 6.83, 25.65], [4.41, 0.85, 6.91], [2.94, 1.7, 7.26], [2.94, 0.0, 8.71], [4.41, 0.85, 10.11], [2.94, 1.7, 10.58], [4.41, 0.85, 11.87], [2.94, 1.7, 12.35], [2.94, -0.0, 13.75], [4.41, 0.85, 15.15], [2.94, 1.7, 15.63], [4.41, 0.85, 16.93], [2.94, 1.7, 17.41], [2.94, -0.0, 18.8], [4.41, 0.85, 20.2], [2.94, 1.7, 20.68], [4.41, 0.86, 21.98], [2.94, 1.7, 22.44], [2.92, 0.01, 23.84], [4.41, 0.85, 25.36], [2.88, 1.7, 25.66], [2.94, 3.39, 6.91], [1.47, 4.24, 7.26], [1.47, 2.55, 8.71], [2.94, 3.39, 10.11], [1.47, 4.24, 10.58], [2.94, 3.39, 11.87], [1.47, 4.24, 12.35], [1.47, 2.54, 13.75], [2.94, 3.39, 15.15], [1.47, 4.24, 15.63], [2.94, 3.39, 16.93], [1.47, 4.24, 17.41], [1.47, 2.54, 18.8], [2.94, 3.39, 20.2], [1.47, 4.24, 20.68], [2.94, 3.39, 21.97], [1.47, 4.24, 22.44], [1.47, 2.54, 23.81], [2.92, 3.38, 25.28], [1.45, 4.18, 25.65], [1.47, 5.94, 6.91], [0.0, 6.78, 7.26], [0.01, 5.09, 8.71], [1.47, 5.94, 10.11], [0.0, 6.78, 10.58], [1.47, 5.94, 11.87], [-0.0, 6.78, 12.35], [-0.0, 5.09, 13.75], [1.47, 5.94, 15.15], [-0.0, 6.78, 15.63], [1.47, 5.94, 16.93], [-0.0, 6.78, 17.41], [-0.0, 5.09, 18.8], [1.47, 5.94, 20.2], [-0.0, 6.78, 20.68], [1.48, 5.93, 21.98], [-0.0, 6.78, 22.47], [0.0, 5.07, 23.84], [1.48, 5.93, 25.36], [0.0, 6.78, 25.68], [7.35, 0.85, 6.91], [5.88, 1.7, 7.26], [5.88, 0.0, 8.71], [7.35, 0.85, 10.11], [5.88, 1.7, 10.58], [7.34, 0.85, 11.87], [5.87, 1.7, 12.35], [5.87, -0.0, 13.75], [7.34, 0.85, 15.15], [5.87, 1.7, 15.63], [7.34, 0.85, 16.93], [5.87, 1.7, 17.41], [5.87, -0.0, 18.8], [7.34, 0.85, 20.2], [5.87, 1.7, 20.68], [7.34, 0.85, 21.96], [5.87, 1.7, 22.44], [5.89, 0.01, 23.84], [7.36, 0.86, 25.19], [5.94, 1.7, 25.65], [5.88, 3.39, 6.91], [4.41, 4.24, 7.26], [4.41, 2.55, 8.71], [5.88, 3.39, 10.11], [4.41, 4.24, 10.58], [5.87, 3.39, 11.87], [4.41, 4.24, 12.35], [4.41, 2.54, 13.75], [5.87, 3.39, 15.15], [4.41, 4.24, 15.63], [5.87, 3.39, 16.93], [4.41, 4.24, 17.41], [4.41, 2.54, 18.8], [5.87, 3.39, 20.2], [4.41, 4.24, 20.68], [5.87, 3.39, 21.97], [4.41, 4.24, 22.45], [4.41, 2.56, 23.88], [5.89, 3.38, 25.28], [4.41, 4.24, 25.79], [4.41, 5.94, 6.91], [2.94, 6.78, 7.26], [2.94, 5.09, 8.71], [4.41, 5.94, 10.11], [2.94, 6.78, 10.58], [4.41, 5.94, 11.87], [2.94, 6.78, 12.35], [2.94, 5.09, 13.75], [4.41, 5.94, 15.15], [2.94, 6.78, 15.63], [4.41, 5.94, 16.93], [2.94, 6.78, 17.41], [2.94, 5.09, 18.8], [4.41, 5.94, 20.2], [2.94, 6.78, 20.68], [4.41, 5.93, 21.97], [2.93, 6.78, 22.44], [2.96, 5.08, 23.88], [4.41, 5.95, 25.28], [2.98, 6.83, 25.65], [-2.2, 5.52, 50.69], [-0.13, 4.32, 49.21], [4.54, 4.33, 49.21], [6.61, 0.43, 49.68], [2.2, 0.28, 49.21], [-0.14, 1.63, 48.57], [4.54, 1.63, 48.57], [2.2, 5.67, 48.56], [-2.2, 5.52, 47.86], [0.0, 1.71, 45.87], [4.4, 1.71, 45.87], [2.2, 5.52, 45.86], [-2.21, 5.53, 45.37], [4.4, 6.8, 44.95], [-0.0, 6.8, 44.95], [2.2, 2.98, 44.95], [6.61, 2.98, 44.95], [4.4, 6.8, 42.31], [-0.0, 6.8, 42.31], [2.2, 2.98, 42.31], [6.61, 2.98, 42.31], [4.4, 4.25, 41.48], [-0.0, 4.25, 41.48], [2.2, 0.44, 41.48], [6.61, 0.44, 41.48], [4.4, 4.25, 38.84], [-0.0, 4.25, 38.84], [2.2, 0.44, 38.84], [6.61, 0.44, 38.84], [4.4, 1.71, 38.02], [-0.0, 1.71, 38.02], [-2.21, 5.53, 38.02], [2.2, 5.53, 38.02], [4.4, 1.71, 35.38], [-0.0, 1.71, 35.38], [-2.21, 5.53, 35.38], [2.2, 5.53, 35.38], [-0.0, 6.8, 34.55], [4.4, 6.8, 34.55], [6.61, 2.98, 34.55], [2.2, 2.98, 34.55], [-0.0, 6.8, 31.91], [4.4, 6.8, 31.91], [6.6, 2.99, 31.91], [2.2, 2.99, 31.91], [-0.0, 4.25, 31.1], [4.41, 4.26, 31.09], [6.61, 0.45, 31.1], [2.19, 0.45, 31.1], [-0.0, 3.97, 28.44], [4.4, 4.26, 28.37], [6.86, 0.58, 28.44], [1.96, 0.58, 28.44], [4.41, 1.48, 28.23], [2.0, 5.64, 28.23], [-2.01, 5.64, 28.23]], "relaxed_positions_A": [[1.47, 0.85, 6.91], [0.0, 1.7, 7.26], [0.01, 0.0, 8.71], [1.47, 0.85, 10.11], [0.0, 1.7, 10.58], [1.47, 0.85, 11.87], [0.0, 1.7, 12.35], [0.0, 0.0, 13.75], [1.47, 0.85, 15.15], [0.0, 1.7, 15.63], [1.47, 0.85, 16.93], [0.0, 1.7, 17.41], [0.0, 0.0, 18.8], [1.47, 0.85, 20.2], [0.0, 1.7, 20.68], [1.47, 0.85, 21.97], [-0.0, 1.7, 22.43], [0.0, 0.01, 23.82], [1.46, 0.85, 25.22], [0.0, 1.7, 25.62], [0.0, 3.39, 6.91], [-1.47, 4.24, 7.26], [-1.46, 2.55, 8.71], [0.0, 3.39, 10.11], [-1.47, 4.24, 10.58], [0.0, 3.39, 11.87], [-1.47, 4.24, 12.35], [-1.47, 2.54, 13.75], [0.0, 3.39, 15.15], [-1.47, 4.24, 15.63], [0.0, 3.39, 16.93], [-1.47, 4.24, 17.41], [-1.47, 2.54, 18.8], [0.0, 3.39, 20.2], [-1.47, 4.24, 20.68], [-0.0, 3.39, 21.97], [-1.47, 4.24, 22.45], [-1.46, 2.54, 23.82], [0.0, 3.38, 25.22], [-1.45, 4.18, 25.67], [-1.47, 5.94, 6.91], [-2.94, 6.78, 7.26], [-2.93, 5.09, 8.71], [-1.46, 5.94, 10.11], [-2.93, 6.78, 10.58], [-1.47, 5.94, 11.87], [-2.94, 6.78, 12.35], [-2.94, 5.09, 13.75], [-1.47, 5.94, 15.15], [-2.94, 6.78, 15.63], [-1.47, 5.94, 16.93], [-2.94, 6.78, 17.41], [-2.94, 5.09, 18.8], [-1.47, 5.94, 20.2], [-2.94, 6.78, 20.68], [-1.48, 5.93, 21.98], [-2.93, 6.78, 22.45], [5.86, 5.08, 23.89], [-1.48, 5.93, 25.41], [-2.98, 6.83, 25.66], [4.41, 0.85, 6.91], [2.94, 1.7, 7.26], [2.94, 0.0, 8.71], [4.41, 0.85, 10.11], [2.94, 1.7, 10.58], [4.41, 0.85, 11.87], [2.94, 1.7, 12.35], [2.94, 0.0, 13.75], [4.41, 0.85, 15.15], [2.94, 1.7, 15.63], [4.41, 0.85, 16.93], [2.94, 1.7, 17.41], [2.94, 0.0, 18.8], [4.41, 0.85, 20.2], [2.94, 1.7, 20.68], [4.41, 0.86, 21.98], [2.94, 1.7, 22.45], [2.92, 0.01, 23.86], [4.41, 0.86, 25.41], [2.88, 1.71, 25.66], [2.94, 3.39, 6.91], [1.47, 4.24, 7.26], [1.47, 2.55, 8.71], [2.94, 3.39, 10.11], [1.47, 4.24, 10.58], [2.94, 3.39, 11.87], [1.47, 4.24, 12.35], [1.47, 2.54, 13.75], [2.94, 3.39, 15.15], [1.47, 4.24, 15.63], [2.94, 3.39, 16.93], [1.47, 4.24, 17.41], [1.47, 2.54, 18.8], [2.94, 3.39, 20.2], [1.47, 4.24, 20.68], [2.94, 3.39, 21.98], [1.47, 4.24, 22.45], [1.46, 2.54, 23.82], [2.92, 3.38, 25.29], [1.45, 4.18, 25.67], [1.47, 5.94, 6.91], [0.0, 6.78, 7.26], [0.01, 5.09, 8.71], [1.47, 5.94, 10.11], [0.0, 6.78, 10.58], [1.47, 5.94, 11.87], [0.0, 6.78, 12.35], [0.0, 5.09, 13.75], [1.47, 5.94, 15.15], [0.0, 6.78, 15.63], [1.47, 5.94, 16.93], [0.0, 6.78, 17.41], [0.0, 5.09, 18.8], [1.47, 5.94, 20.2], [0.0, 6.78, 20.68], [1.48, 5.93, 21.98], [0.0, 6.78, 22.48], [-0.0, 5.07, 23.86], [1.48, 5.93, 25.42], [-0.0, 6.79, 25.71], [7.35, 0.85, 6.91], [5.88, 1.7, 7.26], [5.88, 0.0, 8.71], [7.35, 0.85, 10.11], [5.88, 1.7, 10.58], [7.34, 0.85, 11.87], [5.87, 1.7, 12.35], [5.87, 0.0, 13.75], [7.34, 0.85, 15.15], [5.87, 1.7, 15.63], [7.34, 0.85, 16.93], [5.87, 1.7, 17.41], [5.87, 0.0, 18.8], [7.34, 0.85, 20.2], [5.87, 1.7, 20.68], [7.34, 0.85, 21.97], [5.87, 1.7, 22.45], [5.89, 0.01, 23.86], [7.35, 0.85, 25.22], [5.93, 1.71, 25.67], [5.88, 3.39, 6.91], [4.41, 4.24, 7.26], [4.41, 2.55, 8.71], [5.88, 3.39, 10.11], [4.41, 4.24, 10.58], [5.87, 3.39, 11.87], [4.41, 4.24, 12.35], [4.41, 2.54, 13.75], [5.87, 3.39, 15.15], [4.41, 4.24, 15.63], [5.87, 3.39, 16.93], [4.41, 4.24, 17.41], [4.41, 2.54, 18.8], [5.87, 3.39, 20.2], [4.41, 4.24, 20.68], [5.87, 3.39, 21.98], [4.41, 4.24, 22.46], [4.41, 2.56, 23.89], [5.89, 3.38, 25.29], [4.41, 4.24, 25.75], [4.41, 5.94, 6.91], [2.94, 6.78, 7.26], [2.94, 5.09, 8.71], [4.41, 5.94, 10.11], [2.94, 6.78, 10.58], [4.41, 5.94, 11.87], [2.94, 6.78, 12.35], [2.94, 5.09, 13.75], [4.41, 5.94, 15.15], [2.94, 6.78, 15.63], [4.41, 5.94, 16.93], [2.94, 6.78, 17.41], [2.94, 5.09, 18.8], [4.41, 5.94, 20.2], [2.94, 6.78, 20.68], [4.41, 5.93, 21.98], [2.93, 6.78, 22.45], [2.95, 5.08, 23.89], [4.41, 5.95, 25.29], [2.98, 6.83, 25.66], [-2.18, 5.51, 50.78], [-0.11, 4.31, 49.31], [4.56, 4.32, 49.31], [6.62, 0.42, 49.77], [2.22, 0.27, 49.3], [-0.12, 1.62, 48.66], [4.56, 1.62, 48.66], [2.22, 5.66, 48.66], [-2.18, 5.51, 47.95], [0.02, 1.7, 45.96], [4.42, 1.7, 45.96], [2.22, 5.51, 45.96], [-2.19, 5.52, 45.46], [4.42, 6.79, 45.04], [0.02, 6.79, 45.04], [2.22, 2.97, 45.04], [6.62, 2.97, 45.04], [4.42, 6.79, 42.4], [0.02, 6.79, 42.4], [2.22, 2.97, 42.4], [6.62, 2.97, 42.4], [4.42, 4.24, 41.58], [0.02, 4.24, 41.58], [2.22, 0.43, 41.58], [6.62, 0.43, 41.58], [4.42, 4.24, 38.93], [0.02, 4.24, 38.93], [2.22, 0.43, 38.93], [6.62, 0.43, 38.93], [4.42, 1.7, 38.11], [0.02, 1.7, 38.11], [-2.19, 5.52, 38.11], [2.22, 5.52, 38.11], [4.42, 1.7, 35.47], [0.02, 1.7, 35.47], [-2.19, 5.52, 35.47], [2.22, 5.52, 35.47], [0.02, 6.79, 34.65], [4.42, 6.79, 34.65], [6.62, 2.97, 34.65], [2.22, 2.97, 34.65], [-0.0, 6.8, 32.01], [4.41, 6.8, 32.01], [6.61, 2.98, 32.01], [2.2, 2.98, 32.01], [0.0, 4.25, 31.16], [4.41, 4.25, 31.18], [6.61, 0.44, 31.16], [2.2, 0.44, 31.15], [-0.0, 3.97, 28.51], [4.4, 4.26, 28.48], [6.85, 0.58, 28.5], [1.92, 0.6, 28.5], [4.39, 1.49, 28.24], [2.0, 5.64, 28.21], [-2.02, 5.64, 28.23]], "largest_force_eV_per_A": 0.052}, "notes_on_the_results": {"warnings": ["InAs's bare levels, and so the dipole, are those of its partly filled plane, and may be far from a real surface's. So may the line-up, where the crystals hardly bond.", "r²SCAN all but closes InAs's gap, so its edges are less sure."]}, "run_times": ["structure search with the learned potential PET-MAD and D3 (236 atoms): 448 s on 16 vCPUs (Intel Xeon).", "r²SCAN+rVV10 potentials and edges of a bulk crystal in our DFT code, 2 runs (2 to 5 atoms): 4 s each on 16 vCPUs (AMD EPYC).", "HSE06 band edges of a bulk crystal in our DFT code, 2 runs (2 to 5 atoms): 5 to 6 s each on 16 vCPUs (AMD EPYC).", "r²SCAN+rVV10 relaxation of a slab in our DFT code, 5 runs (56 to 236 atoms): 49 to 679 s each on 16 vCPUs (AMD EPYC).", "r²SCAN+rVV10 single point of a slab in our DFT code, 5 runs (56 to 236 atoms): 72 to 804 s each on 16 vCPUs (AMD EPYC)."]}